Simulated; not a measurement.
{"material": "Cmce Bi₂TeO₆(010) on Cmc2₁ K₂Se₃(010)", "family": "junctions of semiconductors and insulators", "design": {"substrate": "K2Se3", "film": "Bi2TeO6", "fit": 1}, "method": "One abrupt interface between two stoichiometric slabs in vacuum, at 0 K, with the film strained to the substrate. Indices are on the axes of each space group's standard setting. Each crystal was relaxed beforehand in r²SCAN+rVV10 in VASP. The learned potential PET-MAD ranked its faces and endings, and with D3 chose the arrangement, and but for magnetic metals and some other magnets set the film's thinning and inner displacements and each slab's far face, which DFT holds as they are. r²SCAN+rVV10 in our DFT code (PAW, 480 eV, dipole correction) relaxed up to 6 Å on each side of the interface, and the same atoms of each slab alone, for up to three pairs of endings. The values are those of the pair with the highest work of separation less the cost of its two cuts, which is the potential's less what the bare slabs gain in DFT. Band edges are those of the unstrained bulk crystals in HSE06, plus any spin–orbit shift from r²SCAN in VASP, lined up by the atoms' potentials in each slab's middle, and followed to the interface along any field there.", "check_against_measurements": {"summary": "The valence offsets were compared with published measurements on 103 pairs, whatever face was measured, and the conduction offsets on 40, many of them derived from measured gaps. They were 0.91 and 0.93 eV off (root mean square). Half of the valence offsets were within 0.38 eV, but 19 missed by over 1 eV, and the worst by 3.9 eV. Sorted afterwards, those with a face that is said to be made neutral by a partly filled plane, or with a warning of a field, did no better than predicting no change, and those with a gap of over 6 eV were about 1.2 eV off. The work and the dipole are unchecked. About a fifth of the library was added after this comparison: most of its magnets, ordered alloys and semimetals, every crystal of over 24 atoms, and those with Pr, Nd or a noble gas.", "properties": {"valence offset": {"bar": "missed, with a mean error in a change of 0.92 eV, against a bar of 0.35 and 1.76 for predicting no change", "least_change_taken_as_resolved": "0.95 eV"}, "conduction offset": {"bar": "missed, with a mean error in a change of 0.70 eV, against a bar of 0.35 and 1.42 for predicting no change", "least_change_taken_as_resolved": "0.95 eV"}}}, "known_limit": "Our DFT code often warns that a k-mesh, which is shifted off Γ, lacks the crystal's symmetry. For 107 bulk crystals with that warning, the HSE06 gaps were within 0.1 eV of VASP's. Its effect on the slabs is untested.", "warnings": ["Nothing tests how far the two crystals would react in time, or whether this interface could be grown. Other faces, endings or oxygen contents can give very different values."], "caution": "Some of these results are doubtful; see the notes after them.", "substrate": {"formula": "K2Se3", "space_group": "Cmc2_1", "lattice_lengths_A": [7.626, 10.361, 7.578], "face": "(010)", "cells_in_the_ending": 1, "outer_planes_before_relaxing": "K₂, Se₂ at 0.8 Å, Se at 1.3 Å, Se at 2.1 Å", "on_the_relaxed_bare_face": "each element's outermost atom lies at a depth of 0.0 Å for K and 0.5 Å for Se", "hse06_gap_eV": 1.48, "r2scan_rvv10_gap_without_spin_orbit_coupling_eV": 0.92, "spin_orbit_coupling_included": true, "bare_ionisation_energy_eV": 3.82, "bare_electron_affinity_eV": 2.34}, "film": {"formula": "Bi2TeO6", "space_group": "Cmce", "lattice_lengths_A": [5.362, 16.491, 5.373], "face": "(010)", "cells_in_the_ending": 1, "outer_planes_before_relaxing": "O₂, Bi₂ at 1.3 Å, O₂ at 2.3 Å (the cut goes through a plane of O₄, and leaves it partly filled, with O₂)", "on_the_relaxed_bare_face": "each element's outermost atom lies at a depth of 0.0 Å for O, 0.7 Å for Bi and 4.1 Å for Te", "note": "The lattice lengths are the unstrained crystal's, and the bare levels the strained film's.", "hse06_gap_eV": 2.97, "r2scan_rvv10_gap_without_spin_orbit_coupling_eV": 2.15, "spin_orbit_coupling_included": true, "bare_ionisation_energy_eV": 7.3, "bare_electron_affinity_eV": 4.34}, "fit": "2 cells of Bi₂TeO₆(010) on 1 of K₂Se₃(010), with [101] along [001], in 57.8 Å² and 158 atoms; the film is strained by +0.5% and −0.2% in the plane and +0.5% along its normal", "values": {"valence_offset_eV": -1.5, "conduction_offset_eV": -0.02, "work_of_separation_J_per_m2": 0.79, "shortest_distance_across_A": 2.58, "interface_dipole_eV": 1.98, "alignment": "between types I and II, as the two conduction edges are nearly level"}, "standard_errors": {}, "definitions": {"valence_offset_eV": "The film's valence edge less the substrate's.", "conduction_offset_eV": "The film's conduction edge less the substrate's.", "work_of_separation_J_per_m2": "The energy to part the interface into two relaxed slabs, with the film still strained.", "shortest_distance_across_A": "The shortest distance between an atom of the substrate and one of the film.", "interface_dipole_eV": "How far joining raises the film's levels against the substrate's, from where a common vacuum level puts them."}, "search": ["the learned potential PET-MAD, with D3's dispersion, relaxed 32 placings of 2 pairs of endings, and has a work of separation of 0.80 J/m² for this one", "K₂Se₃ ends, before relaxing and in one cell of its face, in K₂, Se₂ at 0.8 Å, Se at 1.3 Å, Se at 2.1 Å", "Bi₂TeO₆ ends, before relaxing and in one cell of its face, in O₂, Bi₂ at 1.3 Å, O₂ at 2.3 Å (the cut goes through a plane of O₄, and leaves it partly filled, with O₂)"], "other_endings": ["in the same DFT with K₂Se₃ ending in Se, Se₂ at 0.5 Å, K₂ at 1.2 Å, which ranks 0.06 J/m² behind: valence offset −1.15 eV, conduction offset +0.34 eV, dipole +0.83 eV and work of separation 0.77 J/m², with a bare ionisation energy of 5.33 eV for K₂Se₃ and O–K nearest across (its joined cell's furthest atom, of O, moved 1.90 Å; less sure, for states deep in a bare slab's gap, a rearranged joined cell and a rearranged bare slab)"], "bonding": "shortest distance across 2.58 Å (O–K, the film's atom first); contacts within 1.17 times their covalent radii and 0.7 Å of both atoms' shortest: O–K 6.9 per nm² at 2.58–2.99 Å, Bi–Se 1.7 per nm² at 2.81 Å", "structure": {"cell_A": [[7.578, 0.0, 0.0], [0.0, 7.626, 0.0], [0.0, 0.0, 64.0]], "symbols": "K K Se Se Se Se Se Se K K K K Se Se Se Se Se Se K K K K Se Se Se Se Se Se K K K K Se Se Se Se Se Se K K K K Se Se Se Se Se Se K K O O Bi Bi O O O O Te Te O O O O Bi Bi O O O O Bi Bi O O O O Te Te O O O O Bi Bi O O O O Bi Bi O O O O Te Te O O O O Bi Bi O O O O Bi Bi O O O O Te Te O O O O Bi Bi O O O O Bi Bi O O O O Te Te O O O O Bi Bi O O O O Bi Bi O O O O Te Te O O O O Bi Bi O O", "substrate_atoms": 50, "positions_from_the_learned_potential_A": [[0.16, 3.81, 6.58], [5.3, 7.62, 6.64], [2.67, 5.75, 7.15], [2.68, 1.89, 7.13], [1.3, 0.01, 7.64], [5.04, 3.81, 8.53], [6.44, 5.69, 9.04], [6.45, 1.94, 9.04], [1.74, 3.81, 9.73], [3.77, 0.0, 9.88], [0.02, 7.63, 11.58], [5.47, 3.81, 11.75], [2.66, 1.95, 12.37], [2.66, 5.68, 12.37], [1.25, 3.81, 12.9], [5.04, 0.0, 13.72], [6.44, 1.87, 14.26], [6.44, 5.76, 14.26], [1.68, 7.63, 14.88], [3.81, 3.81, 15.04], [0.02, 3.81, 16.76], [5.47, 0.0, 16.93], [2.66, 5.76, 17.55], [2.66, 1.87, 17.55], [1.25, 0.0, 18.08], [5.04, 3.81, 18.9], [6.44, 5.68, 19.44], [6.44, 1.95, 19.44], [1.68, 3.81, 20.06], [3.81, 0.0, 20.22], [0.02, 7.63, 21.94], [5.47, 3.81, 22.11], [2.66, 1.95, 22.73], [2.66, 5.68, 22.73], [1.25, 3.81, 23.26], [5.04, 0.0, 24.09], [6.44, 1.87, 24.62], [6.44, 5.76, 24.62], [1.68, 7.63, 25.24], [3.81, 3.81, 25.4], [0.04, 3.86, 27.15], [5.44, 0.0, 27.34], [2.62, 5.74, 27.87], [2.65, 1.87, 27.9], [1.25, 0.0, 28.39], [5.12, 3.94, 29.33], [6.49, 5.79, 29.88], [6.49, 2.04, 29.8], [1.78, 3.78, 30.58], [3.53, 7.24, 30.69], [3.06, 6.63, 57.42], [1.71, 1.46, 57.41], [3.35, 0.75, 56.39], [7.55, 1.19, 56.37], [1.78, 7.42, 55.09], [4.73, 6.56, 55.09], [1.76, 5.01, 53.84], [7.12, 6.59, 53.81], [1.46, 6.9, 53.3], [5.24, 6.9, 53.3], [1.16, 1.18, 52.78], [3.35, 7.2, 52.8], [1.18, 6.53, 51.47], [1.78, 3.42, 51.48], [7.19, 5.05, 50.42], [3.3, 4.95, 50.42], [7.14, 6.91, 49.18], [1.45, 5.0, 49.15], [1.45, 1.18, 49.09], [3.35, 6.91, 49.11], [1.4, 3.04, 47.84], [1.5, 6.95, 47.84], [3.62, 5.36, 46.79], [3.04, 0.85, 46.79], [7.3, 6.9, 45.47], [1.45, 4.82, 45.45], [3.35, 5.0, 44.99], [3.35, 1.18, 44.99], [3.2, 6.9, 44.49], [1.46, 1.33, 44.54], [3.08, 4.62, 43.18], [7.46, 5.32, 43.19], [1.5, 3.15, 42.13], [1.4, 6.86, 42.13], [1.45, 5.0, 40.89], [7.13, 6.9, 40.86], [3.35, 6.9, 40.8], [1.45, 1.19, 40.82], [3.3, 1.13, 39.55], [7.18, 1.23, 39.55], [1.73, 7.27, 38.5], [4.93, 6.57, 38.5], [1.79, 4.99, 37.12], [7.16, 6.57, 37.15], [1.45, 6.91, 36.69], [1.42, 3.08, 36.68], [1.14, 1.17, 36.15], [3.35, 7.2, 36.19], [1.23, 6.4, 34.87], [5.66, 7.15, 34.86], [7.38, 6.5, 33.21], [3.04, 4.99, 33.87], [0.28, 0.85, 32.77], [1.72, 5.74, 32.39], [6.85, 2.82, 57.42], [5.5, 5.27, 57.41], [7.13, 4.56, 56.39], [3.76, 5.0, 56.37], [5.57, 3.61, 55.09], [0.94, 2.75, 55.09], [5.55, 1.2, 53.84], [3.33, 2.77, 53.81], [5.25, 3.09, 53.3], [1.45, 3.09, 53.3], [4.95, 4.99, 52.78], [7.14, 3.39, 52.8], [4.97, 2.71, 51.47], [5.57, 7.23, 51.48], [3.4, 1.24, 50.42], [7.09, 1.14, 50.42], [3.35, 3.1, 49.18], [5.24, 1.18, 49.15], [5.24, 5.0, 49.09], [7.14, 3.09, 49.11], [5.19, 6.85, 47.84], [5.29, 3.14, 47.84], [7.41, 1.55, 46.79], [6.82, 4.66, 46.79], [3.51, 3.09, 45.47], [5.24, 1.0, 45.45], [7.14, 1.18, 44.99], [7.14, 4.99, 44.99], [6.99, 3.08, 44.49], [5.25, 5.14, 44.54], [6.87, 0.81, 43.18], [3.67, 1.51, 43.19], [5.29, 6.96, 42.13], [5.19, 3.05, 42.13], [5.24, 1.19, 40.89], [3.34, 3.09, 40.86], [7.14, 3.09, 40.8], [5.24, 5.0, 40.82], [7.09, 4.94, 39.55], [3.39, 5.05, 39.55], [5.52, 3.46, 38.5], [1.14, 2.76, 38.5], [5.53, 1.17, 37.17], [3.33, 2.7, 37.05], [5.25, 3.06, 36.68], [5.26, 6.86, 36.65], [4.87, 4.92, 36.2], [7.13, 3.42, 36.19], [4.94, 2.62, 34.82], [1.85, 3.39, 34.83], [3.27, 1.52, 33.91], [6.31, 2.27, 32.62], [3.31, 3.23, 32.65], [4.83, 0.85, 32.55]], "relaxed_positions_A": [[0.16, 3.81, 6.58], [5.3, 7.62, 6.64], [2.67, 5.75, 7.15], [2.68, 1.89, 7.13], [1.3, 0.01, 7.64], [5.04, 3.81, 8.53], [6.44, 5.69, 9.04], [6.45, 1.94, 9.04], [1.74, 3.81, 9.73], [3.77, 0.0, 9.88], [0.02, 7.63, 11.58], [5.47, 3.81, 11.75], [2.66, 1.95, 12.37], [2.66, 5.68, 12.37], [1.25, 3.81, 12.9], [5.04, 0.0, 13.72], [6.44, 1.87, 14.26], [6.44, 5.76, 14.26], [1.68, 7.63, 14.88], [3.81, 3.81, 15.04], [0.02, 3.81, 16.76], [5.47, 0.0, 16.93], [2.66, 5.76, 17.55], [2.66, 1.87, 17.55], [1.25, 0.0, 18.08], [5.04, 3.81, 18.9], [6.44, 5.68, 19.44], [6.44, 1.95, 19.44], [1.68, 3.81, 20.06], [3.81, 0.0, 20.22], [0.02, 7.63, 21.94], [5.47, 3.81, 22.11], [2.66, 1.95, 22.73], [2.66, 5.68, 22.73], [1.25, 3.81, 23.26], [5.04, 0.0, 24.09], [6.44, 1.87, 24.62], [6.44, 5.76, 24.62], [1.68, 7.63, 25.24], [3.81, 3.81, 25.4], [0.04, 3.86, 27.14], [5.44, -0.02, 27.32], [2.64, 5.74, 27.88], [2.68, 1.87, 27.9], [1.27, -0.0, 28.39], [5.1, 3.97, 29.37], [6.52, 5.79, 29.92], [6.48, 2.04, 29.77], [1.81, 3.78, 30.55], [3.53, 7.32, 30.67], [3.05, 6.62, 57.39], [1.7, 1.45, 57.39], [3.33, 0.74, 56.36], [7.54, 1.18, 56.35], [1.76, 7.41, 55.07], [4.72, 6.56, 55.07], [1.75, 5.0, 53.81], [7.11, 6.58, 53.79], [1.44, 6.89, 53.27], [5.22, 6.9, 53.27], [1.14, 1.17, 52.76], [3.33, 7.2, 52.78], [1.17, 6.52, 51.45], [1.76, 3.41, 51.46], [7.17, 5.04, 50.4], [3.28, 4.95, 50.4], [7.12, 6.9, 49.15], [1.43, 4.99, 49.13], [1.44, 1.17, 49.07], [3.33, 6.9, 49.09], [1.39, 3.03, 47.82], [1.48, 6.94, 47.82], [3.61, 5.35, 46.77], [3.02, 0.84, 46.77], [7.28, 6.89, 45.45], [1.44, 4.81, 45.42], [3.33, 4.99, 44.97], [3.34, 1.17, 44.97], [3.18, 6.89, 44.47], [1.44, 1.32, 44.52], [3.06, 4.61, 43.16], [7.44, 5.32, 43.17], [1.49, 3.14, 42.11], [1.39, 6.85, 42.11], [1.44, 4.99, 40.86], [7.12, 6.89, 40.84], [3.33, 6.89, 40.78], [1.44, 1.18, 40.8], [3.28, 1.12, 39.53], [7.17, 1.23, 39.53], [1.71, 7.26, 38.48], [4.91, 6.56, 38.48], [1.75, 4.98, 37.12], [7.14, 6.59, 37.14], [1.43, 6.91, 36.68], [1.41, 3.07, 36.67], [1.13, 1.16, 36.15], [3.33, 7.18, 36.21], [1.22, 6.4, 34.87], [5.63, 7.14, 34.87], [7.38, 6.46, 33.19], [3.03, 4.96, 33.86], [0.29, 0.8, 32.74], [1.7, 5.7, 32.39], [6.84, 2.81, 57.39], [5.49, 5.26, 57.39], [7.12, 4.55, 56.36], [3.75, 4.99, 56.35], [5.55, 3.6, 55.07], [0.93, 2.74, 55.07], [5.53, 1.19, 53.81], [3.32, 2.76, 53.79], [5.23, 3.08, 53.27], [1.43, 3.08, 53.27], [4.93, 4.99, 52.76], [7.12, 3.38, 52.78], [4.96, 2.7, 51.45], [5.55, 7.22, 51.46], [3.38, 1.23, 50.4], [7.07, 1.13, 50.4], [3.33, 3.09, 49.15], [5.22, 1.17, 49.13], [5.23, 4.99, 49.07], [7.12, 3.09, 49.09], [5.18, 6.84, 47.82], [5.27, 3.13, 47.82], [7.4, 1.54, 46.77], [6.81, 4.65, 46.77], [3.49, 3.08, 45.45], [5.23, 0.99, 45.42], [7.12, 1.17, 44.97], [7.13, 4.98, 44.97], [6.97, 3.07, 44.47], [5.23, 5.14, 44.52], [6.85, 0.8, 43.16], [3.66, 1.5, 43.17], [5.28, 6.95, 42.11], [5.18, 3.04, 42.11], [5.23, 1.18, 40.86], [3.33, 3.08, 40.84], [7.12, 3.08, 40.78], [5.23, 4.99, 40.8], [7.07, 4.93, 39.53], [3.38, 5.04, 39.53], [5.5, 3.45, 38.48], [1.12, 2.75, 38.48], [5.51, 1.17, 37.15], [3.31, 2.71, 37.04], [5.24, 3.05, 36.67], [5.25, 6.85, 36.64], [4.86, 4.91, 36.22], [7.12, 3.41, 36.2], [4.93, 2.63, 34.83], [1.83, 3.38, 34.83], [3.3, 1.51, 33.91], [6.36, 2.24, 32.57], [3.3, 3.22, 32.65], [4.85, 0.85, 32.56]], "largest_force_eV_per_A": 0.051}, "notes_on_the_results": {"warnings": ["Bi₂TeO₆'s bare levels, and so the dipole, are those of its partly filled plane, and may be far from a real surface's. So may the line-up, where the crystals hardly bond.", "The joined cell has rearranged, moving an atom of Bi in Bi₂TeO₆ by 1.8 Å, and another search could end elsewhere.", "Alone, the slab of Bi₂TeO₆ has rearranged, moving an atom of O by 2.1 Å. Its bare levels are that slab's, and the work is measured against it."]}, "run_times": ["structure search with the learned potential PET-MAD and D3 (158 atoms): 826 s on 16 vCPUs (AMD EPYC).", "r²SCAN+rVV10 potentials and edges of a bulk crystal in our DFT code, 2 runs (10 to 18 atoms): 8 to 14 s each on 16 vCPUs (AMD EPYC).", "HSE06 band edges of a bulk crystal in our DFT code, 2 runs (10 to 18 atoms): 18 to 26 s each on 16 vCPUs (AMD EPYC, Intel Xeon).", "r²SCAN+rVV10 relaxation of a slab in our DFT code, 5 runs (50 to 158 atoms): 60 to 728 s each on 16 vCPUs (AMD EPYC, Intel Xeon).", "r²SCAN+rVV10 single point of a slab in our DFT code, 5 runs (50 to 158 atoms): 87 to 571 s each on 16 vCPUs (Intel Xeon)."]}